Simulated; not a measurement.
{"property": "nucleation of a metal on a surface: a small cluster, flat against heaped", "metal": "Cu", "atoms": 6, "substrate": "monolayer MoTe₂", "series": ["Cu clusters on monolayer MoTe₂, by the number of atoms", "Clusters of 6 atoms on monolayer MoTe₂, by the metal", "Clusters of 6 Cu atoms, by the substrate"], "slab": "It's one free-standing layer. Its cell has 48 atoms.", "method": "Plane-wave PAW DFT, with a dipole correction, a 2×2 k-mesh and 0.03 eV of Gaussian smearing, from which the energies are extrapolated to none. r²SCAN+rVV10 (cutoff 450 eV) chose the structures. PBEsol (420 eV) and rev-vdW-DF2 (420 eV) relaxed those again wherever they give a value, with no wider search. Each of these has its own lattice constant. HSE06+D3(BJ) (420 eV) gives single points on r²SCAN+rVV10's structures. In the DFT code each final energy had a search for lower electronic states with collinear spins, which doesn't try every magnetic order. There is no spin–orbit, zero-point or thermal term, and no vibrations were calculated. The free atom is in each method's lowest state, which needn't be the real atom's.", "search": "The learned potentials PET-MAD-S v1.6.0 and PET-OMat-S v1.0.0 (with D3) and a third one relaxed 510 random, grown and altered starts, and any that split or came within 4.3 Å of its periodic image was dropped. r²SCAN+rVV10 at 450 eV on a 1×1 k-mesh shifted off Γ began to relax 21 of their low structures, and went on with 6, of which 4 had the full settings. A potential also chose some of the relaxations' steps, but every structure here ends on DFT's own forces (at most 0.06 eV/Å, or 0.08 in the other relaxed methods).", "definitions": "A cluster is heaped if an atom sits on top of others, or stands over 1.2 Å above one and clearly further from the slab, so an upright one counts. Any other is called flat, and can be tilted, puckered or even three-dimensional. Either may be a saddle. One under which a bond of the slab has parted counts apart, as reacted. Reactions, alloying and defects weren't searched for. But for their difference, the energies are of the lower of flat and heaped, and a positive binding is a gain.", "known_errors": "This method missed our own marks against measurements. In r²SCAN+rVV10, dimers' binding on metals had a median error of 47% (0.09 eV; always guessing the measured median gives 34%), too strong in 6 of 14, with the right sign in 10 of 11 changes over 0.1 eV. Lone atoms' binding, nearly all on metals, had a median error of 26% (0.53 eV; always guessing the measured median gives 15%), too strong in 21 of 26, with the right sign in 48 of 62 changes over 0.1 eV. Whether the flat cluster of six is the lower gave the observed wetting in 50 of 59 pairs, and wrongly said 'wets' in 9 and 'does not wet' in 0, while guessing that metals alone are wetted gets 50. No nitride, silica or passivated face was among these. A search of twice the effort from another seed, on 25 random pairs of this sort, ended over 0.1 eV lower for 8 of 129 structures and as much higher for 1 (by at most 1.2 eV, or 11% of that one's binding against free atoms). It found 6 forms that the first hadn't, and missed 3. With a denser mesh (and a metal one layer thicker) or a wider sheet, the binding per atom of 12 clusters of four against free atoms moved by at most 0.09 eV (2%). Heaped less flat moved by at most 0.11 eV (10% of its mean size), but for one case whose new search missed the lowest heap, by 2.0 eV.", "doubts": ["Some of these results are doubtful; see the notes after them."], "energies_eV": {"heaped less flat, for the whole cluster (positive if flat is lower)": {"r²SCAN+rVV10": -0.13, "PBEsol": -0.2, "rev-vdW-DF2": -0.1, "HSE06+D3(BJ)": -0.11}, "binding per atom, against lone adatoms": {"r²SCAN+rVV10": 0.9, "PBEsol": 0.95, "rev-vdW-DF2": 0.97, "HSE06+D3(BJ)": 0.73}, "binding of the last atom, against a lone adatom": {"r²SCAN+rVV10": 1.74, "PBEsol": 1.87, "rev-vdW-DF2": 1.73}, "energy per atom over the bulk metal": {"r²SCAN+rVV10": 1.49, "PBEsol": 1.38, "rev-vdW-DF2": 1.28}, "binding per atom, against free atoms": {"r²SCAN+rVV10": 2.65, "PBEsol": 2.69, "rev-vdW-DF2": 2.32, "HSE06+D3(BJ)": 2.34}, "binding against two clusters, of 4 and 2 atoms": {"r²SCAN+rVV10": 2.39, "PBEsol": 2.34, "rev-vdW-DF2": 2.15, "HSE06+D3(BJ)": 2.16}, "binding against two clusters, of 3 and 3 atoms": {"r²SCAN+rVV10": 2.49, "PBEsol": 2.54, "rev-vdW-DF2": 2.31}}, "agreement_on_the_sign": {"heaped less flat, for the whole cluster (positive if flat is lower)": "all 4 methods agree", "binding per atom, against lone adatoms": "all 4 methods agree"}, "structures_in_r²SCAN+rVV10": {"surface_cell_ang": [[14.16, 0.0], [7.08, 12.26]], "flat": {"shape": "planar", "raised_atoms": 0, "distances_between_neighbours_ang": [2.36, 2.36, 2.36, 2.36, 2.36, 2.36, 2.36, 2.36, 2.36], "each_atom's_nearest_in_the_slab_ang": ["Te 2.62", "Te 2.62", "Te 2.54", "Te 2.54", "Te 2.61", "Te 2.54"], "heights_over_the_clean_slab's_highest_atom_but_H_ang": [2.55, 2.55, 2.08, 2.06, 2.54, 2.08], "largest_move_of_a_slab_atom_but_H_ang": 0.04, "bader_charge_e": 0.09, "atoms'_Hirshfeld_moments_muB": [0.0, 0.0, 0.0, 0.0, 0.0, 0.0], "moment_of_the_cell_muB": 0.0, "highest_filled_and_lowest_empty_level_on_the_mesh_from_the_vacuum_eV": [-4.93, -4.04], "binding_within_the_cluster_lifted_off_and_frozen_eV": 12.21, "binding_of_that_frozen_cluster_to_the_slab_eV": 3.56, "distance_to_its_periodic_image_ang": 9.5, "atoms_from_its_middle_ang": ["Cu -1.18 -0.68 0.24", "Cu 1.18 -0.68 0.24", "Cu -2.32 1.33 -0.23", "Cu 0.01 -2.66 -0.25", "Cu 0.00 1.36 0.23", "Cu 2.31 1.34 -0.23"], "nearest_slab_atoms_ang": ["Te -3.55 2.03 -2.33", "Te 0.00 -4.11 -2.33", "Te 3.55 2.04 -2.33", "Te 0.00 2.06 -2.28", "Te -1.80 -1.05 -2.28", "Te 1.80 -1.05 -2.28"]}, "heaped": {"shape": "three-dimensional", "raised_atoms": 1, "distances_between_neighbours_ang": [2.34, 2.34, 2.36, 2.36, 2.39, 2.4, 2.42, 2.42, 2.48, 2.48], "each_atom's_nearest_in_the_slab_ang": ["Te 3.27", "Te 2.58", "Te 2.61, Te 2.97", "Te 2.70, Te 2.79, Te 2.80", "Te 2.61, Te 2.96", "Te 2.58"], "heights_over_the_clean_slab's_highest_atom_but_H_ang": [3.2, 2.22, 2.08, 1.84, 2.08, 2.21], "largest_move_of_a_slab_atom_but_H_ang": 0.09, "bader_charge_e": 0.17, "atoms'_Hirshfeld_moments_muB": [0.0, 0.0, 0.0, 0.0, 0.0, 0.0], "moment_of_the_cell_muB": 0.0, "highest_filled_and_lowest_empty_level_on_the_mesh_from_the_vacuum_eV": [-4.78, -4.03], "binding_within_the_cluster_lifted_off_and_frozen_eV": 12.22, "binding_of_that_frozen_cluster_to_the_slab_eV": 3.69, "distance_to_its_periodic_image_ang": 10.2, "atoms_from_its_middle_ang": ["Cu -0.08 -0.05 0.93", "Cu 0.86 1.88 -0.06", "Cu -1.51 1.43 -0.19", "Cu -1.79 -1.03 -0.43", "Cu 0.47 -2.03 -0.19", "Cu 2.05 -0.20 -0.06"], "nearest_slab_atoms_ang": ["Te 1.58 2.97 -2.27", "Te 3.36 -0.12 -2.28", "Te -1.95 2.94 -2.27", "Te 1.58 -3.16 -2.27", "Te -0.12 -0.07 -2.34", "Te -3.72 -0.12 -2.23", "Te -1.96 -3.16 -2.23"]}}, "states_in_HSE06+D3(BJ)": {"flat": {"moment_of_the_cell_muB": 0.0, "highest_filled_and_lowest_empty_level_on_the_mesh_from_the_vacuum_eV": [-4.95, -3.8]}, "heaped": {"moment_of_the_cell_muB": 0.0, "highest_filled_and_lowest_empty_level_on_the_mesh_from_the_vacuum_eV": [-4.8, -3.79]}, "clean slab": {"band_edges_from_the_vacuum_on_a_3x3_mesh_through_Gamma_eV": [-5.21, -3.7]}, "D3's_part_of_heaped_less_flat_which_can_jump_with_coordination_eV": -0.04}, "lone_adatom": {"binding_against_the_free_atom_eV": {"r²SCAN+rVV10": 1.75, "PBEsol": 1.75, "rev-vdW-DF2": 1.35, "HSE06+D3(BJ)": 1.62}, "in_r²SCAN+rVV10": {"each_atom's_nearest_in_the_slab_ang": ["Te 2.47, Te 2.47, Te 2.47"], "heights_over_the_clean_slab's_highest_atom_but_H_ang": [1.22], "largest_move_of_a_slab_atom_but_H_ang": 0.13, "bader_charge_e": 0.14, "atoms'_Hirshfeld_moments_muB": [0.2], "moment_of_the_cell_muB": 1.0, "highest_filled_and_lowest_empty_level_on_the_mesh_from_the_vacuum_eV": [-4.09, -3.74]}}, "free_atom's_unpaired_electrons": {"r²SCAN+rVV10": 1.0, "PBEsol": 1.0, "rev-vdW-DF2": 1.0, "HSE06+D3(BJ)": 1.0}, "bulk_metal_cohesive_energy_eV": {"r²SCAN+rVV10": 4.14, "PBEsol": 4.08, "rev-vdW-DF2": 3.6}, "clean_slab_in_r²SCAN+rVV10": {"band_edges_from_the_vacuum_on_a_3x3_mesh_through_Gamma_eV": [-5.07, -3.9]}, "other_runs": "Those of the lone adatom, the clean slab and the other references are in this pair's record of two atoms, and each smaller cluster's in its own.", "notes_on_the_results": {"doubts": ["The program questioned the state or energy of the flat cluster of 5 in r²SCAN+rVV10 (unconfirmed_state) and the heaped cluster of 5 in PBEsol (unconfirmed_state)."]}, "run_times": ["relaxations with a learned potential, and not DFT, 5 runs (54 atoms): 1 to 42 s each on one shared H100.", "search for a cluster's structures on the learned potential PET-MAD-S v1.6.0 (54 atoms): 277 s on 8 vCPUs (AMD EPYC).", "search for a cluster's structures on the learned potential PET-OMat-S v1.0.0 (54 atoms): 173 s on 8 vCPUs (Intel Xeon).", "r²SCAN+rVV10 points of a first look at a cluster, in the DFT code, 9 runs (54 atoms): 139 to 383 s each on 8 vCPUs (AMD EPYC, AMD EPYC 9755, Intel Xeon).", "r²SCAN+rVV10 points of a first look at a cluster (first steps chosen on PET-MAD-S v1.6.0, corrected to them), in the DFT code, 5 runs (54 atoms): 115 to 356 s each on 8 vCPUs (AMD EPYC, AMD EPYC 9755, Intel Xeon).", "r²SCAN+rVV10 points of a first look at a cluster (first steps chosen on PET-OMat-S v1.0.0, corrected to them), in the DFT code, 7 runs (54 atoms): 117 to 668 s each on 8 vCPUs (AMD EPYC, AMD EPYC 9755, Intel Xeon).", "r²SCAN+rVV10 points that relax a cluster, in the DFT code, 2 runs (54 atoms): 33 to 234 s each on 8 vCPUs (AMD EPYC, AMD EPYC 9755).", "r²SCAN+rVV10 points that relax a cluster (first steps chosen on PET-MAD-S v1.6.0, corrected to them), in the DFT code, 2 runs (54 atoms): 57 to 110 s each on 8 vCPUs (AMD EPYC, AMD EPYC 9755).", "r²SCAN+rVV10 points that relax a cluster (first steps chosen on PET-OMat-S v1.0.0, corrected to them), in the DFT code (54 atoms): 74 s on 8 vCPUs (Intel Xeon).", "r²SCAN+rVV10 points that relax a cluster, with the search for lower states, in the DFT code, 2 runs (54 atoms): 431 to 681 s each on 16 vCPUs (AMD EPYC).", "r²SCAN+rVV10 points that relax a cluster, with the search for lower states (first steps chosen on PET-OMat-S v1.0.0, corrected to them), in the DFT code (54 atoms): 626 s on 16 vCPUs (Intel Xeon 6975P-C).", "r²SCAN+rVV10 points that relax a cluster, with the search for lower states (first steps chosen on PET-MAD-S v1.6.0, corrected to them), in the DFT code (54 atoms): 600 s on 16 vCPUs (Intel Xeon).", "PBEsol points that relax a cluster, with the search for lower states, in the DFT code (54 atoms): 282 s on 16 vCPUs (Intel Xeon).", "rev-vdW-DF2 points that relax a cluster, with the search for lower states, in the DFT code (54 atoms): 217 s on 16 vCPUs (AMD EPYC).", "HSE06+D3(BJ) single point of a cluster on its slab, with the search for lower states, in the DFT code, 2 runs (54 atoms): 2,218 to 3,046 s each on 32 vCPUs (AMD EPYC 9755, Intel Xeon).", "r²SCAN+rVV10 single points of a cluster lifted off its slab, with the search for lower states, in the DFT code, 2 runs (6 atoms): 115 to 121 s each on 8 vCPUs (AMD EPYC 9755).", "PBEsol points that relax a cluster, with the search for lower states (first steps chosen on PET-MAD-S v1.6.0, corrected to them), in the DFT code (54 atoms): 250 s on 16 vCPUs (Intel Xeon).", "rev-vdW-DF2 points that relax a cluster, with the search for lower states (first steps chosen on PET-MAD-S v1.6.0, corrected to them), in the DFT code (54 atoms): 187 s on 16 vCPUs (AMD EPYC)."]}